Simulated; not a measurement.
{"formula": "RuPtAs6", "space_group": "C2/m", "property": "Bader charges", "method": {"name": "r²SCAN, with Bader's analysis of the density", "program": "our DFT code", "known_error": "In our tests on over 100 crystals, our DFT code's and VASP's mean charges of an element differed by 0.01 e in the median, and by about 0.3 e at most, in perchlorates, where our DFT code's match a calculation with all the electrons."}, "notes": ["Sites are numbered by element in the order of the structure's list, and are given only where an element's atoms differ by 0.05 e or more.", "A Bader charge is not an oxidation state: in a salt it's usually smaller, and in an alloy it also counts how the atoms share the space.", "Our own script averages the atoms' charges, and gives any maximum of the density on a bond between two like atoms of a non-metal or metalloid to those atoms.", "Electrons between the atoms, as in an electride, count as an atom's unless the density has a maximum there.", "The values leave out spin–orbit coupling."], "caution": "The crystal's structure or ground state is in some doubt; see the notes after the results.", "values": {"mean_charges_e": {"Ru": 0.02, "Pt": -0.36, "As": 0.06}, "charges_of_unlike_sites_e": {"As1": 0.1, "As2": 0.01, "As3": 0.06, "As4": 0.06}, "mean_basin_volumes_Å3": {"Ru": 16.8, "Pt": 20.2, "As": 19.6}}, "structure": {"cell": {"a": 12.077, "b": 8.547, "c": 8.543, "beta": 134.94}, "sites": [["Ru", "4e", 0.25, 0.25, 0], ["Pt", "4f", 0.25, 0.25, 0.5], ["As", "4i", 0.1454, 0, 0.5023], ["As", "4i", 0.1584, 0, 0.8053], ["As", "8j", 0.0051, 0.3549, 0.6562], ["As", "8j", 0.1449, 0.1513, 0.1401]], "relaxed_in": "r²SCAN", "starting_structure": "a guess, made by putting other elements into another crystal's structure, and relaxing or resizing it with learned potentials"}, "ground_state": {"method": "r²SCAN", "program": "our DFT code", "energy_above_hull_meV_per_atom": 0, "magnetic_order": "none"}, "notes_on_the_results": {"notes": ["The remaining notes are on the crystal's structure and ground state.", "The ground state's bands, in r²SCAN, touch or overlap only slightly, and that functional can close a real gap."]}, "run_times": {"this_property": ["Our DFT code, r²SCAN single point with Bader charges (16 atoms, 256 k-points): 31 s on 16 vCPUs (AMD EPYC)."]}}